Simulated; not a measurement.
{"material": "A monolayer of CuInP₂S₆, of CuInP₂S₆'s type, at −2% biaxial strain, with 180° walls", "series": ["180° walls in a monolayer of CuInP₂S₆: the biaxial strain changes"], "method": "Plane-wave PAW DFT in VASP, with static nuclei and no spin or spin–orbit coupling, for a free-standing layer. The layer's type of structure is assumed, and it may never have been made in that form. Stripes of the two polarities, with two uncharged walls along the first lattice vector, are relaxed in r²SCAN+rVV10, PBEsol and LDA, each on its own uniform layer's lattice, at 600 eV and 5×2 k-points in the wider cell. The starts aren't shaken, so a wall may be at a minimum or at the top of its barrier to motion, and no reconstruction was searched for. The FFT grids are set by hand, so that compared runs share them, and VASP warns wherever one is under its accurate size.", "definitions": "The cell is hexagonal, with 10 atoms. The polar shift is the height of the mobile ion (Cu or Ag) over the middle of the chalcogens' two planes. A wall's energy is half the stripes' over the uniform layer's in the same cell, per length, and is negative if stripes are preferred. The stripes' stray fields and the layer's bending add to it, so it goes on changing with their width. It's a lone wall's only where the stripes reach nearly the whole uniform shift. Its width is twice the uniform shift over the steepest gradient between rows, and so can't be much under their spacing.", "known_errors": ["These walls weren't checked against measurements. Their energy follows the depth of the polar well, which differs widely between the methods."], "walls that start between two rows of mobile ions, in a period of 2 cells": {"energy_of_a_wall_meV_per_A": {"r²SCAN+rVV10": -4.1, "PBEsol": -0.89, "LDA": 1.29}, "share_of_the_uniform_shift_that_the_stripes_reach": {"r²SCAN+rVV10": 1.01, "PBEsol": 1.0, "LDA": 1.0}, "r²SCAN+rVV10": {"distance_between_walls_A": 5.2, "polar_shift_of_each_row_A": [-1.375, 1.375], "polar_shift_with_no_walls_A": 1.365}}, "walls that start between two rows of mobile ions, in a period of 4 cells": {"energy_of_a_wall_meV_per_A": {"r²SCAN+rVV10": -9.14, "PBEsol": -6.64, "LDA": -6.09}, "width_A": {"r²SCAN+rVV10": 5.1, "PBEsol": 5.2, "LDA": 5.1}, "share_of_the_uniform_shift_that_the_stripes_reach": {"r²SCAN+rVV10": 1.01, "PBEsol": 1.0, "LDA": 1.0}, "r²SCAN+rVV10": {"distance_between_walls_A": 10.3, "polar_shift_of_each_row_A": [-1.365, 1.379, 1.365, -1.379], "polar_shift_with_no_walls_A": 1.365}}, "methods_agree_on_its_energy's_sign": "yes", "r²SCAN+rVV10_structure_of_the_wider_stripes_with_walls_between_two_rows_of_mobile_ions": {"cell_A": [[5.1657, -2.9824, 0.0], [20.6629, 11.9298, 0.0], [0.0, 0.0, 18.0]], "fractional_positions": {"Cu": "0.3361 0.0836 0.4140; 0.3341 0.3340 0.5933; 0.3296 0.5836 0.5860; 0.3299 0.8340 0.4067", "In": "0.6567 0.1659 0.5047; 0.6680 0.4165 0.5079; 0.6796 0.6659 0.4953; 0.6658 0.9165 0.4921", "P": "0.0017 0.9983 0.5456; 0.9977 0.0017 0.4214; 0.0102 0.2467 0.5724; 0.9973 0.2530 0.4482; 0.9956 0.5017 0.5786; 0.0051 0.4983 0.4544; 0.9907 0.7530 0.5518; 0.0032 0.7467 0.4276", "S": "0.0260 0.0752 0.5797; 0.6874 0.0881 0.3907; 0.6608 0.0057 0.5729; 0.9673 0.9246 0.3849; 0.3142 0.9136 0.5723; 0.3373 0.9938 0.3861; 0.9742 0.3319 0.6106; 0.6611 0.3316 0.4218; 0.6934 0.2415 0.6071; 0.9731 0.1754 0.4091; 0.3321 0.1653 0.6006; 0.3180 0.2536 0.4177; 0.9600 0.5881 0.6093; 0.6734 0.5752 0.4203; 0.6875 0.4938 0.6139; 0.0314 0.4136 0.4277; 0.3345 0.4246 0.6151; 0.3163 0.5057 0.4271; 0.0125 0.8316 0.5782; 0.6981 0.8319 0.3894; 0.6675 0.7536 0.5823; 0.0067 0.6653 0.3994; 0.3254 0.6754 0.5909; 0.3407 0.7415 0.3929"}}, "run_times": ["r²SCAN+rVV10 relaxation in VASP, 9 runs (10 to 40 atoms): 353 to 5,807 s each on 32 vCPUs (AMD EPYC, Intel Xeon).", "r²SCAN+rVV10 relaxation in VASP, 2 runs (10 atoms): 433 to 839 s each on 16 vCPUs (AMD EPYC, Intel Xeon).", "PBEsol relaxation in VASP, 2 runs (10 atoms): 445 to 464 s each on 8 vCPUs (AMD EPYC).", "PBEsol relaxation in VASP, 3 runs (10 to 20 atoms): 239 to 1,890 s each on 16 vCPUs (AMD EPYC).", "PBEsol relaxation in VASP, 4 runs (40 atoms): 721 to 4,212 s each on 32 vCPUs (AMD EPYC, Intel Xeon).", "LDA relaxation in VASP, 2 runs (10 atoms): 488 to 532 s each on 8 vCPUs (AMD EPYC).", "LDA relaxation in VASP, 3 runs (10 to 20 atoms): 266 to 1,679 s each on 16 vCPUs (AMD EPYC).", "LDA relaxation in VASP, 4 runs (40 atoms): 682 to 7,485 s each on 32 vCPUs (AMD EPYC, Intel Xeon)."]}